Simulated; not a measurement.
{"series": "O replaced by 2 Cl (3/2 for each (1×1) cell), on bare (110) faces of the class: oxide", "what_changes": "the material, and with it the slab's cell and thickness", "about": "These values are gathered from the members' own records, and the series may have further members that aren't given here. A pair of members is compared in the methods that have both. The methods disagree on it if two put it in opposite orders, each by more than any stated margin, and it's otherwise too close to tell if one is within that margin. Signs are counted likewise. A percentage is null where the mean size is within the margin. Agreement between methods doesn't show that they're right.", "quantities": [{"quantity": "the mean energy of O(surface) + 2 HCl(g) → 2 Cl(surface) + H₂O(g), in eV", "methods_and_checks": ["r²SCAN+rVV10, on the lowest structures that a search on learned potentials and DFT's relaxations found. A mean or a change counts from the starting surface. RPBE, rev-vdW-DF2 and HSE06 are single points on the r²SCAN+rVV10 structures and lattice, and of those only rev-vdW-DF2 has dispersion. The cell keeps the untreated lattice, so a modified layer can be strained. Energies have no zero-point, thermal or spin–orbit terms, and none is a barrier. These values haven't been checked against measurements."], "members": [{"member": "bare rutile SnO₂(110), at 7.0 per nm²", "note": "Back bonds broken in the cell, besides those of the atoms that were exchanged: 1. Added atoms that lie beneath a neighbour: 3. Atoms other than H, N, O, S and halogens that lie over 1.2 Å from the starting places that they best match: 1 Sn (up to 5.6 Å; 1 lifted by over 1.5 Å, and at most 4.3).", "r²SCAN+rVV10": -0.96, "RPBE": -0.21, "rev-vdW-DF2": -0.83, "HSE06": -0.7}, {"member": "bare rutile TiO₂(110), at 7.8 per nm²", "note": "Back bonds broken in the cell, besides those of the atoms that were exchanged: 5. Added atoms that lie beneath a neighbour: 3. Atoms other than H, N, O, S and halogens that lie over 1.2 Å from the starting places that they best match: 3 Ti (up to 4.7 Å; 2 lifted by over 1.5 Å, and at most 3.8).", "r²SCAN+rVV10": -0.25, "RPBE": 0.26, "rev-vdW-DF2": -0.22, "HSE06": 0.02}], "agreement": {"margin": 0.03, "all methods": {"on_each_member's_sign": {"agree": 1, "disagree": 1}, "on_each_pair's_order": {"agree": 1, "disagree": 0}}, "RPBE against r²SCAN+rVV10": {"on_each_member's_sign": {"agree": 1, "disagree": 1}, "on_each_pair's_order": {"agree": 1, "disagree": 0}, "mean_difference": 0.63, "mean_absolute_difference_as_percent_of_the_mean_size": 104.1, "mean_absolute_difference_in_changes_between_members_as_percent_of_their_mean_size": 33.8}, "rev-vdW-DF2 against r²SCAN+rVV10": {"on_each_member's_sign": {"agree": 2, "disagree": 0}, "on_each_pair's_order": {"agree": 1, "disagree": 0}, "mean_difference": 0.08, "mean_absolute_difference_as_percent_of_the_mean_size": 13.2, "mean_absolute_difference_in_changes_between_members_as_percent_of_their_mean_size": 14.1}, "HSE06 against r²SCAN+rVV10": {"on_each_member's_sign": {"agree": 1, "disagree": 0, "too_close_to_tell": 1}, "on_each_pair's_order": {"agree": 1, "disagree": 0}, "mean_difference": 0.265, "mean_absolute_difference_as_percent_of_the_mean_size": 43.8, "mean_absolute_difference_in_changes_between_members_as_percent_of_their_mean_size": 1.4}}}, {"quantity": "the rise of the vacuum level over the slab's inside, in eV", "methods_and_checks": ["r²SCAN+rVV10, on the lowest structures that a search on learned potentials and DFT's relaxations found. A mean or a change counts from the starting surface. RPBE, rev-vdW-DF2 and HSE06 are single points on the r²SCAN+rVV10 structures and lattice, and of those only rev-vdW-DF2 has dispersion. The cell keeps the untreated lattice, so a modified layer can be strained. Energies have no zero-point, thermal or spin–orbit terms, and none is a barrier. These values haven't been checked against measurements. A rebuilt layer's shift of levels depends on the structure that its search ended in, which all the methods share. In 76 such layers a second search moved it by a mean 22% (0.24 eV) in r²SCAN+rVV10, and by up to 2 eV, with a change of sign. It moved 78 plain overlayers' shifts by a mean 4%, and seven of those by 0.05 to 0.5 eV."], "members": [{"member": "bare rutile SnO₂(110), at 7.0 per nm²", "r²SCAN+rVV10": 0.68, "RPBE": 0.65, "rev-vdW-DF2": 0.39, "HSE06": 0.66}, {"member": "bare rutile TiO₂(110), at 7.8 per nm²", "r²SCAN+rVV10": 1.34, "RPBE": 1.39, "rev-vdW-DF2": 1.2, "HSE06": 1.38}], "agreement": {"margin": 0.03, "all methods": {"on_each_member's_sign": {"agree": 2, "disagree": 0}, "on_each_pair's_order": {"agree": 1, "disagree": 0}}, "RPBE against r²SCAN+rVV10": {"on_each_member's_sign": {"agree": 2, "disagree": 0}, "on_each_pair's_order": {"agree": 1, "disagree": 0}, "mean_difference": 0.01, "mean_absolute_difference_as_percent_of_the_mean_size": 4.0, "mean_absolute_difference_in_changes_between_members_as_percent_of_their_mean_size": 12.1}, "rev-vdW-DF2 against r²SCAN+rVV10": {"on_each_member's_sign": {"agree": 2, "disagree": 0}, "on_each_pair's_order": {"agree": 1, "disagree": 0}, "mean_difference": -0.215, "mean_absolute_difference_as_percent_of_the_mean_size": 21.3, "mean_absolute_difference_in_changes_between_members_as_percent_of_their_mean_size": 22.7}, "HSE06 against r²SCAN+rVV10": {"on_each_member's_sign": {"agree": 2, "disagree": 0}, "on_each_pair's_order": {"agree": 1, "disagree": 0}, "mean_difference": 0.01, "mean_absolute_difference_as_percent_of_the_mean_size": 3.0, "mean_absolute_difference_in_changes_between_members_as_percent_of_their_mean_size": 9.1}}}]}